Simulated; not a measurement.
{"material": "P4/nmm LaCuOS(101) on I4/mmm Ba₄Sb₂O(001)", "family": "junctions of semiconductors and insulators", "design": {"substrate": "Ba4Sb2O", "film": "LaCuOS", "fit": 1}, "method": "One abrupt interface between two stoichiometric slabs in vacuum, at 0 K, with the film strained to the substrate. Indices are on the axes of each space group's standard setting. Each crystal was relaxed beforehand in r²SCAN+rVV10 in VASP. The learned potential PET-MAD ranked its faces and endings, and with D3 chose the arrangement, and but for magnetic metals and some other magnets set the film's thinning and inner displacements and each slab's far face, which DFT holds as they are. r²SCAN+rVV10 in our DFT code (PAW, 480 eV, dipole correction) relaxed up to 6 Å on each side of the interface, and the same atoms of each slab alone, for up to three pairs of endings. The values are those of the pair with the highest work of separation less the cost of its two cuts, which is the potential's less what the bare slabs gain in DFT. Band edges are those of the unstrained bulk crystals in HSE06, plus any spin–orbit shift from r²SCAN in VASP, lined up by the atoms' potentials in each slab's middle, and followed to the interface along any field there.", "check_against_measurements": {"summary": "The valence offsets were compared with published measurements on 103 pairs, whatever face was measured, and the conduction offsets on 40, many of them derived from measured gaps. They were 0.91 and 0.93 eV off (root mean square). Half of the valence offsets were within 0.38 eV, but 19 missed by over 1 eV, and the worst by 3.9 eV. Sorted afterwards, those with a face that is said to be made neutral by a partly filled plane, or with a warning of a field, did no better than predicting no change, and those with a gap of over 6 eV were about 1.2 eV off. The work and the dipole are unchecked. About a fifth of the library was added after this comparison: most of its magnets, ordered alloys and semimetals, every crystal of over 24 atoms, and those with Pr, Nd or a noble gas.", "properties": {"valence offset": {"bar": "missed, with a mean error in a change of 0.92 eV, against a bar of 0.35 and 1.76 for predicting no change", "least_change_taken_as_resolved": "0.95 eV"}, "conduction offset": {"bar": "missed, with a mean error in a change of 0.70 eV, against a bar of 0.35 and 1.42 for predicting no change", "least_change_taken_as_resolved": "0.95 eV"}}}, "known_limit": "Our DFT code often warns that a k-mesh, which is shifted off Γ, lacks the crystal's symmetry. For 107 bulk crystals with that warning, the HSE06 gaps were within 0.1 eV of VASP's. Its effect on the slabs is untested.", "warnings": ["Nothing tests how far the two crystals would react in time, or whether this interface could be grown. Other faces, endings or oxygen contents can give very different values."], "caution": "Some of these results are doubtful; see the notes after them.", "substrate": {"formula": "Ba4Sb2O", "space_group": "I4/mmm", "lattice_lengths_A": [5.251, 5.251, 18.231], "face": "(001)", "cells_in_the_ending": 1, "outer_planes_before_relaxing": "Ba, Sb at 0.6 Å", "on_the_relaxed_bare_face": "each element's outermost atom lies at a depth of 0.0 Å for Ba, 0.5 Å for Sb and 2.6 Å for O", "hse06_gap_eV": 0.96, "r2scan_rvv10_gap_without_spin_orbit_coupling_eV": 0.91, "spin_orbit_coupling_included": true, "bare_ionisation_energy_eV": 3.44, "bare_electron_affinity_eV": 2.48}, "film": {"formula": "LaCuOS", "space_group": "P4/nmm", "lattice_lengths_A": [3.965, 3.965, 8.464], "face": "(101)", "cells_in_the_ending": 1, "outer_planes_before_relaxing": "La, CuO at 0.5 Å, S at 1.1 Å, S at 1.8 Å", "on_the_relaxed_bare_face": "each element's outermost atom lies at a depth of 0.0 Å for La, 0.2 Å for O, 0.9 Å for S and 1.0 Å for Cu", "note": "The lattice lengths are the unstrained crystal's, and the bare levels the strained film's.", "hse06_gap_eV": 2.86, "r2scan_rvv10_gap_without_spin_orbit_coupling_eV": 1.91, "spin_orbit_coupling_included": true, "bare_ionisation_energy_eV": 3.37, "bare_electron_affinity_eV": 0.51}, "fit": "3 cells of LaCuOS(101) on 4 of Ba₄Sb₂O(001), with [1-1-1] along [010], in 110.3 Å² and 228 atoms; the film is strained by +4.0% and −4.6% in the plane and +0.6% along its normal", "values": {"valence_offset_eV": -1.32, "conduction_offset_eV": 0.58, "work_of_separation_J_per_m2": 0.74, "shortest_distance_across_A": 2.51, "interface_dipole_eV": -1.39, "alignment": "straddling (type I), with the lower conduction edge in Ba₄Sb₂O and the higher valence edge in Ba₄Sb₂O"}, "standard_errors": {}, "definitions": {"valence_offset_eV": "The film's valence edge less the substrate's.", "conduction_offset_eV": "The film's conduction edge less the substrate's.", "work_of_separation_J_per_m2": "The energy to part the interface into two relaxed slabs, with the film still strained.", "shortest_distance_across_A": "The shortest distance between an atom of the substrate and one of the film.", "interface_dipole_eV": "How far joining raises the film's levels against the substrate's, from where a common vacuum level puts them."}, "search": ["the learned potential PET-MAD, with D3's dispersion, relaxed 32 placings of 2 pairs of endings, and has a work of separation of 0.77 J/m² for this one", "Ba₄Sb₂O ends, before relaxing and in one cell of its face, in Ba, Sb at 0.6 Å", "LaCuOS ends, before relaxing and in one cell of its face, in La, CuO at 0.5 Å, S at 1.1 Å, S at 1.8 Å"], "other_endings": ["in the same DFT with LaCuOS ending in S, CuO at 0.6 Å, La at 1.1 Å, La at 1.8 Å, which ranks 0.05 J/m² behind: valence offset −1.07 eV, conduction offset +0.83 eV, dipole +0.69 eV and work of separation 0.62 J/m², with a bare ionisation energy of 5.20 eV for LaCuOS and Cu–Sb nearest across (its joined cell's furthest atom, of Cu, moved 1.49 Å; less sure, for a rearranged joined cell)"], "bonding": "shortest distance across 2.51 Å (Cu–Sb, the film's atom first); contacts within 1.17 times their covalent radii and 0.7 Å of both atoms' shortest: Cu–Sb 0.9 per nm² at 2.51 Å, O–Ba 1.8 per nm² at 2.59–2.67 Å, S–Ba 4.5 per nm² at 3.16–3.74 Å, Cu–Ba 1.8 per nm² at 3.16–3.96 Å, La–Sb 2.7 per nm² at 3.42–3.70 Å, La–Ba 0.9 per nm² at 3.81 Å", "structure": {"cell_A": [[-10.503, 0.0, 0.0], [-5.251, -10.503, 0.0], [0.0, 0.0, 61.44]], "symbols": "Ba Sb Ba Ba O Sb Ba Ba Sb Ba Ba O Sb Ba Ba Sb Ba Ba O Sb Ba Ba Sb Ba Ba O Sb Ba Ba Sb Ba Ba O Sb Ba Ba Sb Ba Ba O Sb Ba Ba Sb Ba Ba O Sb Ba Ba Sb Ba Ba O Sb Ba Ba Sb Ba Ba O Sb Ba Ba Sb Ba Ba O Sb Ba Ba Sb Ba Ba O Sb Ba Ba Sb Ba Ba O Sb Ba La Cu O S S Cu O La La Cu O S S Cu O La La Cu O S S Cu O La La Cu O S S Cu O La La Cu O S S Cu O La La Cu O S S Cu O La La Cu O S S Cu O La La Cu O S S Cu O La La Cu O S S Cu O La La Cu O S S Cu O La La Cu O S S Cu O La La Cu O S S Cu O La La Cu O S S Cu O La La Cu O S S Cu O La La Cu O S S Cu O La La Cu O S S Cu O La La Cu O S S Cu O La La Cu O S S Cu O La", "substrate_atoms": 84, "positions_from_the_learned_potential_A": [[-10.5, -10.5, 6.92], [-7.88, -2.62, 7.49], [-7.88, -5.25, 9.9], [-10.5, -2.62, 9.91], [-10.5, -5.25, 9.56], [-7.88, -2.63, 12.54], [-10.5, -5.25, 13.14], [-7.88, -2.63, 16.04], [-5.25, -0.0, 16.64], [-10.5, -2.63, 19.15], [-7.88, -5.25, 19.15], [-7.88, -2.63, 19.15], [-10.5, -5.25, 21.66], [-7.88, -2.63, 22.26], [-5.25, -0.0, 25.16], [-7.88, -2.63, 25.76], [-7.96, -5.27, 28.12], [-10.55, -2.68, 28.23], [-10.52, -5.31, 27.84], [-8.02, -2.7, 30.67], [-10.15, -5.24, 32.1], [-5.25, -10.5, 6.92], [-2.62, -2.62, 7.49], [-2.63, -5.25, 9.9], [-5.25, -2.62, 9.91], [-5.25, -5.25, 9.56], [-2.63, -2.63, 12.54], [-5.25, -5.25, 13.14], [-2.63, -2.63, 16.04], [-0.0, -0.0, 16.64], [-5.25, -2.63, 19.15], [-2.63, -5.25, 19.15], [-2.63, -2.63, 19.15], [-5.25, -5.25, 21.66], [-2.63, -2.63, 22.26], [-0.0, -0.0, 25.16], [-2.63, -2.63, 25.76], [-13.07, -5.27, 28.29], [-5.22, -2.53, 28.2], [-5.24, -5.21, 28.14], [-2.59, -2.63, 30.85], [-5.5, -5.05, 30.85], [-5.25, -5.25, 6.92], [-7.88, -7.88, 7.49], [-2.63, -0.0, 9.9], [-10.5, -7.87, 9.91], [-10.5, -10.5, 9.56], [-7.88, -7.88, 12.54], [-10.5, -10.5, 13.14], [-7.88, -7.88, 16.04], [-5.25, -5.25, 16.64], [-10.5, -7.88, 19.15], [-2.63, 0.0, 19.15], [-7.88, -7.88, 19.15], [-10.5, -10.5, 21.66], [-7.88, -7.88, 22.26], [-5.25, -5.25, 25.16], [-7.88, -7.88, 25.76], [-7.94, -10.48, 28.39], [-10.48, -7.9, 28.4], [-10.48, -10.47, 27.81], [-7.74, -7.79, 30.78], [-6.57, -0.58, 33.03], [-10.5, -5.25, 6.92], [-13.13, -7.88, 7.49], [-7.88, -0.0, 9.9], [-5.25, -7.87, 9.91], [-15.75, -10.5, 9.56], [-13.13, -7.88, 12.54], [-15.75, -10.5, 13.14], [-13.13, -7.88, 16.04], [-10.5, -5.25, 16.64], [-5.25, -7.88, 19.15], [-7.88, 0.0, 19.15], [-13.13, -7.88, 19.15], [-15.75, -10.5, 21.66], [-13.13, -7.88, 22.26], [-10.5, -5.25, 25.16], [-13.13, -7.88, 25.76], [-7.79, -0.02, 28.23], [-5.25, -7.88, 28.16], [-10.47, -0.01, 28.46], [-13.14, -7.89, 30.87], [-10.28, -0.05, 31.09], [-9.29, -8.0, 54.52], [-14.19, -10.18, 53.53], [-9.23, -10.23, 54.32], [-12.3, -8.94, 53.62], [-5.7, -9.44, 52.79], [-10.81, -1.13, 52.08], [-8.89, -8.2, 52.35], [-8.67, -10.47, 51.87], [-10.66, -7.37, 50.97], [-5.22, -9.55, 50.45], [-10.47, -9.65, 50.51], [-10.18, -1.32, 49.83], [-7.14, -8.85, 49.27], [-1.67, -0.6, 48.67], [-10.39, -7.56, 48.69], [-10.23, -9.81, 48.14], [-13.95, -10.25, 47.42], [-6.76, -8.95, 46.89], [-12.04, -9.0, 46.87], [-1.3, -0.7, 46.29], [-8.71, -8.22, 45.66], [-8.49, -10.48, 45.06], [-13.71, -10.43, 45.08], [-11.8, -9.18, 44.52], [-5.03, -9.62, 43.81], [-8.34, -8.32, 43.28], [-10.12, -1.37, 43.26], [-2.87, -0.07, 42.68], [-10.29, -7.59, 42.04], [-10.07, -9.85, 41.44], [-15.29, -9.8, 41.46], [-9.87, -1.54, 40.91], [-6.6, -8.99, 40.2], [-9.91, -7.69, 39.66], [-1.19, -0.74, 39.65], [-9.7, -9.94, 39.06], [-13.68, -10.46, 38.45], [-11.66, -9.29, 37.93], [-6.35, -9.15, 37.78], [-0.94, -0.94, 37.34], [-8.18, -8.37, 36.49], [-13.13, -10.5, 36.14], [-2.73, -0.18, 36.0], [-11.12, -9.37, 35.57], [-14.83, -9.81, 34.44], [-9.66, -1.57, 34.65], [-7.7, -8.65, 34.26], [-2.53, -0.28, 33.73], [-5.79, -1.0, 54.52], [-10.69, -3.18, 53.53], [-5.73, -3.23, 54.32], [-8.8, -1.94, 53.62], [-2.2, -2.44, 52.79], [-12.56, -4.63, 52.08], [-5.39, -1.2, 52.35], [-5.17, -3.46, 51.87], [-7.16, -0.37, 50.97], [-1.71, -2.55, 50.45], [-6.97, -2.65, 50.51], [-11.93, -4.82, 49.83], [-3.64, -1.85, 49.27], [-3.42, -4.1, 48.67], [-6.89, -0.55, 48.69], [-6.72, -2.8, 48.14], [-10.45, -3.25, 47.42], [-3.26, -1.94, 46.89], [-8.54, -2.0, 46.87], [-3.05, -4.2, 46.29], [-5.21, -1.22, 45.66], [-4.99, -3.48, 45.06], [-10.21, -3.42, 45.08], [-8.3, -2.17, 44.52], [-1.53, -2.62, 43.81], [-4.84, -1.31, 43.28], [-11.87, -4.87, 43.26], [-4.62, -3.57, 42.68], [-6.79, -0.59, 42.04], [-6.57, -2.85, 41.44], [-11.79, -2.79, 41.46], [-11.62, -5.04, 40.91], [-3.1, -1.99, 40.2], [-6.41, -0.68, 39.66], [-2.94, -4.24, 39.65], [-6.19, -2.94, 39.06], [-10.11, -3.5, 38.47], [-8.1, -2.18, 37.88], [-2.86, -2.17, 37.86], [-2.69, -4.43, 37.39], [-4.69, -1.35, 36.58], [-9.48, -3.58, 36.24], [-4.49, -3.62, 36.01], [-7.62, -2.29, 35.53], [-11.5, -2.85, 34.8], [-11.27, -5.14, 35.08], [-4.41, -1.49, 34.08], [-3.8, -3.78, 33.81], [-7.54, -4.5, 54.52], [-12.44, -6.68, 53.53], [-7.48, -6.73, 54.32], [-10.55, -5.44, 53.62], [-3.95, -5.94, 52.79], [-14.31, -8.13, 52.08], [-7.14, -4.7, 52.35], [-6.92, -6.96, 51.87], [-8.91, -3.87, 50.97], [-3.46, -6.05, 50.45], [-8.72, -6.15, 50.51], [-13.68, -8.32, 49.83], [-5.39, -5.35, 49.27], [-5.17, -7.61, 48.67], [-8.64, -4.05, 48.69], [-8.47, -6.3, 48.14], [-12.2, -6.75, 47.42], [-5.01, -5.45, 46.89], [-10.29, -5.5, 46.87], [-4.8, -7.7, 46.29], [-6.96, -4.72, 45.66], [-6.74, -6.98, 45.06], [-11.96, -6.93, 45.08], [-10.05, -5.67, 44.52], [-3.28, -6.12, 43.81], [-6.59, -4.82, 43.28], [-13.62, -8.37, 43.26], [-6.37, -7.07, 42.68], [-8.54, -4.09, 42.04], [-8.32, -6.35, 41.44], [-13.54, -6.3, 41.46], [-13.37, -8.55, 40.91], [-4.85, -5.49, 40.2], [-8.16, -4.19, 39.66], [-4.69, -7.74, 39.65], [-7.95, -6.44, 39.06], [-11.84, -6.96, 38.52], [-9.98, -5.77, 37.62], [-4.62, -5.66, 37.86], [-4.43, -7.91, 37.31], [-6.42, -4.82, 36.59], [-11.71, -7.32, 36.28], [-6.17, -7.01, 35.95], [-9.14, -5.74, 35.36], [-13.21, -6.34, 34.9], [-13.47, -8.03, 33.36], [-5.54, -5.11, 33.42], [-5.95, -7.34, 33.68]], "relaxed_positions_A": [[-10.5, -10.5, 6.92], [-7.88, -2.62, 7.49], [-7.88, -5.25, 9.9], [-10.5, -2.62, 9.91], [-10.5, -5.25, 9.56], [-7.88, -2.63, 12.54], [-10.5, -5.25, 13.14], [-7.88, -2.63, 16.04], [-5.25, 0.0, 16.64], [-10.5, -2.63, 19.15], [-7.88, -5.25, 19.15], [-7.88, -2.63, 19.15], [-10.5, -5.25, 21.66], [-7.88, -2.63, 22.26], [-5.25, 0.0, 25.16], [-7.88, -2.63, 25.76], [-7.97, -5.26, 28.11], [-10.54, -2.67, 28.21], [-10.52, -5.31, 27.82], [-8.02, -2.7, 30.69], [-10.19, -5.17, 32.11], [-5.25, -10.5, 6.92], [-2.62, -2.62, 7.49], [-2.63, -5.25, 9.9], [-5.25, -2.62, 9.91], [-5.25, -5.25, 9.56], [-2.63, -2.63, 12.54], [-5.25, -5.25, 13.14], [-2.63, -2.63, 16.04], [0.0, 0.0, 16.64], [-5.25, -2.63, 19.15], [-2.63, -5.25, 19.15], [-2.63, -2.63, 19.15], [-5.25, -5.25, 21.66], [-2.63, -2.63, 22.26], [0.0, 0.0, 25.16], [-2.63, -2.63, 25.76], [-13.06, -5.26, 28.29], [-5.22, -2.53, 28.21], [-5.26, -5.21, 28.19], [-2.53, -2.66, 30.84], [-5.5, -5.1, 30.86], [-5.25, -5.25, 6.92], [-7.88, -7.88, 7.49], [-2.63, -0.0, 9.9], [-10.5, -7.87, 9.91], [-10.5, -10.5, 9.56], [-7.88, -7.88, 12.54], [-10.5, -10.5, 13.14], [-7.88, -7.88, 16.04], [-5.25, -5.25, 16.64], [-10.5, -7.88, 19.15], [-2.63, 0.0, 19.15], [-7.88, -7.88, 19.15], [-10.5, -10.5, 21.66], [-7.88, -7.88, 22.26], [-5.25, -5.25, 25.16], [-7.88, -7.88, 25.76], [-7.95, -10.48, 28.4], [-10.48, -7.9, 28.39], [-10.49, -10.46, 27.79], [-7.76, -7.82, 30.78], [-6.55, -0.5, 33.0], [-10.5, -5.25, 6.92], [-13.13, -7.88, 7.49], [-7.88, -0.0, 9.9], [-5.25, -7.87, 9.91], [-15.75, -10.5, 9.56], [-13.13, -7.88, 12.54], [-15.75, -10.5, 13.14], [-13.13, -7.88, 16.04], [-10.5, -5.25, 16.64], [-5.25, -7.88, 19.15], [-7.88, 0.0, 19.15], [-13.13, -7.88, 19.15], [-15.75, -10.5, 21.66], [-13.13, -7.88, 22.26], [-10.5, -5.25, 25.16], [-13.13, -7.88, 25.76], [-7.79, -0.01, 28.22], [-5.25, -7.88, 28.15], [-10.48, -0.0, 28.46], [-13.16, -7.84, 30.89], [-10.27, -0.04, 31.06], [-9.29, -8.01, 54.54], [-14.2, -10.19, 53.55], [-9.23, -10.24, 54.34], [-12.3, -8.95, 53.64], [-5.71, -9.45, 52.81], [-10.81, -1.14, 52.1], [-8.89, -8.21, 52.37], [-8.67, -10.47, 51.89], [-10.67, -7.38, 50.99], [-5.22, -9.56, 50.47], [-10.47, -9.66, 50.53], [-10.18, -1.33, 49.85], [-7.14, -8.86, 49.29], [-1.67, -0.61, 48.69], [-10.39, -7.56, 48.71], [-10.23, -9.81, 48.16], [-13.96, -10.26, 47.44], [-6.76, -8.96, 46.91], [-12.05, -9.01, 46.89], [-1.3, -0.71, 46.31], [-8.72, -8.23, 45.68], [-8.5, -10.49, 45.08], [-13.71, -10.44, 45.1], [-11.8, -9.18, 44.54], [-5.03, -9.63, 43.83], [-8.34, -8.33, 43.3], [-10.12, -1.38, 43.28], [-2.87, -0.08, 42.7], [-10.29, -7.6, 42.07], [-10.07, -9.86, 41.46], [-15.29, -9.81, 41.48], [-9.88, -1.55, 40.93], [-6.6, -9.0, 40.22], [-9.91, -7.7, 39.68], [-1.19, -0.75, 39.67], [-9.7, -9.95, 39.08], [-13.67, -10.48, 38.47], [-11.68, -9.3, 37.92], [-6.35, -9.17, 37.8], [-0.93, -0.94, 37.35], [-8.19, -8.39, 36.47], [-13.13, -10.53, 36.13], [-2.71, -0.2, 35.99], [-11.12, -9.35, 35.6], [-14.81, -9.82, 34.45], [-9.65, -1.58, 34.66], [-7.73, -8.67, 34.24], [-2.51, -0.32, 33.7], [-5.79, -1.01, 54.54], [-10.69, -3.19, 53.55], [-5.73, -3.24, 54.34], [-8.8, -1.95, 53.64], [-2.21, -2.45, 52.81], [-12.56, -4.64, 52.1], [-5.39, -1.21, 52.37], [-5.17, -3.47, 51.89], [-7.17, -0.38, 50.99], [-1.72, -2.56, 50.47], [-6.97, -2.66, 50.53], [-11.93, -4.83, 49.85], [-3.64, -1.86, 49.29], [-3.42, -4.11, 48.69], [-6.89, -0.56, 48.71], [-6.73, -2.81, 48.16], [-10.46, -3.26, 47.44], [-3.26, -1.95, 46.91], [-8.54, -2.01, 46.89], [-3.05, -4.21, 46.31], [-5.21, -1.23, 45.68], [-5.0, -3.48, 45.08], [-10.21, -3.43, 45.1], [-8.3, -2.18, 44.54], [-1.53, -2.63, 43.83], [-4.84, -1.32, 43.3], [-11.87, -4.88, 43.28], [-4.62, -3.58, 42.7], [-6.79, -0.6, 42.07], [-6.57, -2.85, 41.46], [-11.79, -2.8, 41.48], [-11.63, -5.05, 40.93], [-3.1, -2.0, 40.22], [-6.41, -0.69, 39.68], [-2.94, -4.25, 39.67], [-6.2, -2.95, 39.08], [-10.11, -3.51, 38.49], [-8.1, -2.22, 37.85], [-2.86, -2.17, 37.87], [-2.69, -4.43, 37.39], [-4.68, -1.35, 36.56], [-9.55, -3.59, 36.22], [-4.46, -3.62, 35.99], [-7.61, -2.3, 35.51], [-11.48, -2.89, 34.77], [-11.29, -5.18, 35.07], [-4.41, -1.49, 34.07], [-3.84, -3.79, 33.79], [-7.54, -4.51, 54.54], [-12.44, -6.69, 53.55], [-7.48, -6.74, 54.34], [-10.55, -5.45, 53.64], [-3.96, -5.95, 52.81], [-14.31, -8.14, 52.1], [-7.14, -4.71, 52.37], [-6.92, -6.97, 51.89], [-8.92, -3.88, 50.99], [-3.47, -6.06, 50.47], [-8.72, -6.16, 50.53], [-13.68, -8.33, 49.85], [-5.39, -5.36, 49.29], [-5.17, -7.61, 48.69], [-8.64, -4.06, 48.71], [-8.48, -6.31, 48.16], [-12.21, -6.76, 47.44], [-5.01, -5.45, 46.91], [-10.3, -5.51, 46.89], [-4.8, -7.71, 46.31], [-6.96, -4.73, 45.68], [-6.75, -6.98, 45.08], [-11.96, -6.93, 45.1], [-10.05, -5.68, 44.54], [-3.28, -6.13, 43.83], [-6.59, -4.82, 43.3], [-13.62, -8.38, 43.28], [-6.37, -7.08, 42.7], [-8.54, -4.1, 42.07], [-8.32, -6.35, 41.46], [-13.54, -6.3, 41.48], [-13.38, -8.55, 40.93], [-4.85, -5.5, 40.22], [-8.16, -4.19, 39.68], [-4.69, -7.75, 39.67], [-7.95, -6.45, 39.08], [-11.84, -6.97, 38.54], [-9.95, -5.78, 37.66], [-4.63, -5.66, 37.86], [-4.44, -7.92, 37.31], [-6.39, -4.84, 36.51], [-11.65, -7.3, 36.3], [-6.18, -7.05, 35.94], [-9.16, -5.75, 35.4], [-13.23, -6.36, 34.94], [-13.48, -7.99, 33.37], [-5.62, -5.11, 33.53], [-5.99, -7.36, 33.67]], "largest_force_eV_per_A": 0.02}, "notes_on_the_results": {"warnings": ["The joined cell has rearranged, moving an atom of Ba in Ba₄Sb₂O by 2.1 Å, and another search could end elsewhere.", "The crystals have begun to react or mix, and the values include that. These atoms have lost at least half of their shortest bonds to their own crystal, and are bonded to the other: 1 Ba of Ba₄Sb₂O (from O to Cu), 1 Ba of Ba₄Sb₂O (from O to O) and 1 Cu of LaCuOS (from S to Sb)."]}, "run_times": ["structure search with the learned potential PET-MAD and D3 (228 atoms): 562 s on 16 vCPUs (AMD EPYC).", "r²SCAN+rVV10 potentials and edges of a bulk crystal in our DFT code, 2 runs (7 to 8 atoms): 4 to 7 s each on 16 vCPUs (AMD EPYC).", "HSE06 band edges of a bulk crystal in our DFT code, 2 runs (7 to 8 atoms): 7 to 9 s each on 16 vCPUs (AMD EPYC).", "r²SCAN+rVV10 relaxation of a slab in our DFT code, 5 runs (84 to 228 atoms): 131 to 2,146 s each on 16 vCPUs (Intel Xeon).", "r²SCAN+rVV10 single point of a slab in our DFT code, 5 runs (84 to 228 atoms): 56 to 608 s each on 16 vCPUs (Intel Xeon)."]}